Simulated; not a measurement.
{"formula": "Ra4AsBr4", "space_group": "C2/m", "property": "plasma frequency and Fermi velocity", "method": {"name": "r²SCAN+rVV10", "program": "The DFT code and BoltzTraP2 26.3.1", "known_error": "In our tests on 28 metals, its plasma frequencies missed the measured ones by 13% in the median and were mostly too high, most of all in the magnets Fe and FeSn, at 1.7 and 2.6 times the measured."}, "notes": ["BoltzTraP2 interpolated the bands from 432 irreducible k-points. The sums over the Fermi surface are at 300 K, without spin–orbit coupling. The plasma frequency is Drude's, unscreened. All electrons are taken to have one mean free path λ, which isn't calculated. Correlations that make electrons heavier are left out.", "The remaining notes are on the crystal's structure and ground state.", "Nearly all the compounds of Ra from which the hull is built are copies of like elements' compounds, so a missing competing phase is likelier than usual."], "values": {"plasma_frequency_eV": 1.95, "rms_fermi_velocity_1e5_m_per_s": 3.96, "resistivity_times_mean_free_path_1e-16_ohm_m2": 55.1, "lowest_plasma_frequency_eV": 1.21, "highest_plasma_frequency_eV": 2.48, "resistivity_times_mean_free_path_along_best_axis_1e-16_ohm_m2": 35.0, "resistivity_times_mean_free_path_along_worst_axis_1e-16_ohm_m2": 135}, "structure": {"cell": {"a": 15.583, "b": 4.893, "c": 12.248, "beta": 121.72}, "sites": [["Ra", "4i", 0.2047, 0, 0.2891], ["Ra", "4i", 0.407, 0, 0.0918], ["As", "2a", 0, 0, 0], ["Br", "4i", 0.1875, 0, 0.7911], ["Br", "4i", 0.3852, 0, 0.6085]], "relaxed_in": "r²SCAN+rVV10", "starting_structure": "a guess, made by putting other elements into another crystal's structure, with its cell estimated from like compounds, by learned potentials and a fit to DFT's volumes"}, "ground_state": {"method": "r²SCAN+rVV10", "program": "dft", "energy_above_hull_meV_per_atom": 92, "magnetic_order": "none"}, "notes_on_the_results": {"notes": ["The plasma frequency is 2.48 eV along b, 1.93 at 4° from a and 1.21 at 4° from the normal to the ab plane, with a root mean square of 1.95. On their own k-mesh, these sums have 0.41 states per eV and atom at the Fermi level.", "The resistivity times λ is 35.0 × 10⁻¹⁶ Ω m² along b, 54.0 at 6° from a and 135 at 6° from the normal to the ab plane, with a harmonic mean of 55.1."]}, "run_times": {"this_property": ["r²SCAN+rVV10 single point with band energies, 5 runs (9 atoms, 108 k-points): from 29 s (bands at 58 k-points) to 1.8 min (bands at 432 k-points) on 16 vCPUs (Intel Xeon), summing to 5.1 min.", "BoltzTraP2, band interpolation and Boltzmann transport, 3 runs (9 atoms, 2 bands): from 1 s (144 irreducible k-points) to 2 s (432 irreducible k-points) on 4 vCPUs (AMD EPYC), summing to 5 s.", "Together these used 82 vCPU-minutes."]}}